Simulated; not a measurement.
{"series": "Pairs of Al on a site of Sn with a defect on a site of Sn in rutile SnO2, at the charge 0", "what_changes": "the partner", "about": "These values are gathered from the members' own records, and the series may have further members that aren't given here. A pair of members is compared in the methods that have both. The methods disagree on it if two put it in opposite orders, each by more than any stated margin, and it's otherwise too close to tell if one is within that margin. Signs are counted likewise. A percentage is null where the mean size is within the margin. Agreement between methods doesn't show that they're right.", "quantities": [{"quantity": "the relaxation volume, in Å³", "methods_and_checks": ["Plane-wave PAW DFT, from supercells' stresses, with each method on its own lattice. Against measurements, and as a share of their mean size, HSE06 missed the volumes of 12 dopants in Si, Ge, GaAs and diamond by 20% on average, the pressure shifts of 16 levels in Si, Ge, GaAs and InP by 19%, and the traceless dipoles of 6 defects in Si and diamond by 26%, with every clear sign right. Most of those levels' shifts are largely the band's own. No other host was checked, and so no oxide or nitride."], "members": [{"member": "Al on a site of Sn", "HSE06": -13.1, "DD-r²SCAN": -12.4, "HSEsol": -13.0}, {"member": "Nb on a site of Sn", "HSE06": -10.0, "DD-r²SCAN": -9.3, "r²SCAN": -10.0, "HSEsol": -9.6}, {"member": "Sb on a site of Sn", "HSE06": -10.6, "DD-r²SCAN": -10.3, "r²SCAN": -10.7, "HSEsol": -10.3}, {"member": "Ta on a site of Sn", "HSE06": -9.9, "DD-r²SCAN": -9.3, "r²SCAN": -10.2, "HSEsol": -9.5}], "agreement": {"margin": 0.7, "all methods": {"on_each_member's_sign": {"agree": 4, "disagree": 0}, "on_each_pair's_order": {"agree": 3, "disagree": 0, "too_close_to_tell": 3}}, "DD-r²SCAN against HSE06": {"on_each_member's_sign": {"agree": 4, "disagree": 0}, "on_each_pair's_order": {"agree": 3, "disagree": 0, "too_close_to_tell": 3}, "mean_difference": 0.575, "mean_absolute_difference_as_percent_of_the_mean_size": 5.3, "mean_absolute_difference_in_changes_between_members_as_percent_of_their_mean_size": 12.7}, "HSEsol against HSE06": {"on_each_member's_sign": {"agree": 4, "disagree": 0}, "on_each_pair's_order": {"agree": 3, "disagree": 0, "too_close_to_tell": 3}, "mean_difference": 0.3, "mean_absolute_difference_as_percent_of_the_mean_size": 2.8, "mean_absolute_difference_in_changes_between_members_as_percent_of_their_mean_size": 9.8}, "r²SCAN against HSE06": {"on_each_member's_sign": {"agree": 3, "disagree": 0}, "on_each_pair's_order": {"agree": 0, "disagree": 0, "too_close_to_tell": 3}, "mean_difference": -0.133, "mean_absolute_difference_as_percent_of_the_mean_size": 1.3, "mean_absolute_difference_in_changes_between_members_as_percent_of_their_mean_size": null}}}]}